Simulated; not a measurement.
{"material": "P-3m1 MgBr₂(0001) on P-3m1 GeSb₄Te₇(0001)", "family": "junctions of semiconductors and insulators", "design": {"substrate": "GeSb4Te7", "film": "MgBr2", "fit": 1}, "method": "Our DFT code. r²SCAN+rVV10 with PAW at 480 eV and a dipole correction, on two stoichiometric slabs that meet at one interface, in vacuum. A metal's slab is about 12 Å thick, and another's about 18 to 22 Å, or less in the densest crystals. The learned potential PET-MAD, with D3, thins the strained film, relaxes each slab's far face, and searches the placings of a few stored endings. It moves a magnetic metal, and some other magnets, only as a whole, and those thin as a usual metal does. For up to three pairs of endings, DFT then relaxes up to 6 Å on each side of the interface, with the rest of the film rigid, and the same atoms of each slab alone. The values are those of the pair with the highest work of separation less the cost of its two cuts, which is the potential's less what the bare slabs gain in DFT. Band edges are the unstrained bulk crystals' in HSE06, plus spin–orbit shifts from r²SCAN in VASP where an element is as heavy as Cu (in a magnet, only with Se, Br, Te or I). They are lined up by the atoms' potentials in each slab's middle, and followed to the interface along any field there. Where a metal's carriers enter r²SCAN's own bands, they are read just behind the relaxed atoms. The crystals were relaxed once beforehand in VASP's r²SCAN+rVV10, and PET-MAD ranked their faces.", "check_against_measurements": {"summary": "The valence offsets were compared with published measurements on 103 pairs, whatever face was measured, and the conduction offsets on 40, many of them derived from measured gaps. They were 0.91 and 0.93 eV off (root mean square). Half of the valence offsets were within 0.38 eV, but 19 missed by over 1 eV, and the worst by 3.9 eV. Sorted afterwards, those with a face that is said to be made neutral by a partly filled plane, or with a warning of a field, did no better than predicting no change, and those with a gap of over 6 eV were about 1.2 eV off. The work and the dipole are unchecked. About a fifth of the library was added after this comparison: most of its magnets, ordered alloys and semimetals, every crystal of over 24 atoms, and those with Pr, Nd or a noble gas.", "properties": {"valence offset": {"bar": "missed, with a mean error in a change of 0.92 eV, against a bar of 0.35 and 1.76 for predicting no change", "least_change_taken_as_resolved": "0.95 eV"}, "conduction offset": {"bar": "missed, with a mean error in a change of 0.70 eV, against a bar of 0.35 and 1.42 for predicting no change", "least_change_taken_as_resolved": "0.95 eV"}}}, "no_result": "The band edges of bulk GeSb₄Te₇ couldn't be calculated, so no DFT was run on the interface. The electrons did not reach self-consistency.", "run_times": ["r²SCAN+rVV10 potentials and edges of a bulk crystal in our DFT code, 2 runs (3 to 12 atoms): 4 to 17 s each on 16 vCPUs (AMD EPYC).", "HSE06 band edges of a bulk crystal in our DFT code, 2 runs (3 to 12 atoms): 5 to 36 s each on 16 vCPUs (AMD EPYC).", "structure search with the learned potential PET-MAD and D3 (165 atoms): 259 s on 16 vCPUs (AMD EPYC)."]}